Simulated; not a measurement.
{"formula": "LiLuF4", "space_group": "I4_1/a", "property": "the elastic constants, and the bulk, shear and Young's moduli", "method": {"name": "small strains, starting from the crystal as relaxed in MS2", "program": "VASP 6.6.1", "run_in": "MS2", "as_run": ["VASP strained the relaxed crystal, in MS2."], "in_general": "The cell is strained slightly along each independent direction, its atoms are relaxed, and the elastic constants are read from the stresses, in the ground state's own method and magnetic order. The moduli are Hill's means for a dense polycrystal at 0 K. They say how a perfect crystal gives at first, and nothing of when it yields or breaks. Our DFT code, VASP or ABINIT gives the forces and stresses, and our own scripts fit the constants to them. Outside our DFT code they also relax the atoms, and they correct VASP's stress for its cutoff."}, "notes": ["VASP strained the relaxed crystal, in MS2."], "caution": "Some of these results are doubtful; see the notes after them.", "structure": {"origin_choice": 2, "cell": {"a": 5.12, "c": 10.51}, "sites": [["Li", "4a", 0, 0.25, 0.125], ["Lu", "4b", 0, 0.25, 0.625], ["F", "16f", 0.1664, 0.033, 0.7942]], "relaxed_in": "MS2", "starting_structure": "a guess, made by putting other elements into another crystal's structure, and relaxing or resizing it with learned potentials"}, "values": {"bulk_modulus_in_GPa": null, "shear_modulus_in_GPa": null, "Young's_modulus_in_GPa": null}, "notes_on_the_results": {"notes": ["Stiffness: no reliable result. Two cells with opposite strains lie on average 0.09 meV per atom lower than they would if their stress were linear in the strain, so the stresses give no reliable elastic constants. That happens where the atoms are about to shift off their places, and any strain of that kind tips them.", "A linear fit to the stresses all the same gives, in GPa, C₁₁ = 143, C₁₂ = 64.8, C₁₃ = 73.5, C₃₃ = 188, C₄₄ = 43.3, C₆₆ = 24.9, C₁₆ = 11.5 (atoms relaxed under strains of about 1%, x along a and y in the plane of a and b). Hill's mean of those gives a bulk modulus of 98.5 GPa and a shear modulus of 37.3 GPa. These numbers may be far off, and don't count as results."]}, "run_times": {"this_calculation": ["The learned potential PET-OMat, finite-difference Hessian to precondition DFT's relaxation, 5 runs (12 atoms): 10 to 14 s each on 4 vCPUs (Intel Xeon), summing to 65 s.", "VASP, MS2 relaxation in a fixed cell for the elastic constants, 5 runs (12 atoms, 128 k-points): from 3.0 min (2 steps) to 10 min (4 steps) on 16 vCPUs, summing to 36 min.", "Together these used 9.8 vCPU-hours."]}}